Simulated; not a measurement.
{"series": "Cu at the grain boundaries of Al (fcc)", "what_changes": "the boundary", "about": "These values are gathered from the members' own records, and the series may have further members that aren't given here. A pair of members is compared in the methods that have both. The methods disagree on it if two put it in opposite orders, each by more than any stated margin, and it's otherwise too close to tell if one is within that margin. Signs are counted likewise. A percentage is null where the mean size is within the margin. Agreement between methods doesn't show that they're right.", "quantities": [{"quantity": "segregation energy, in eV: the guest's lowest form at the boundary less its lowest in the bulk, so negative where it's bound", "methods_and_checks": ["r²SCAN relaxations, from a learned potential's search, with the other methods as single points on those structures, scaled to their own lattices. They're at 0 K, with one guest in a small periodic cell. In our tests on 14 cases in metals, twice the area moved the lowest segregation energy by 0.04 eV on average (6% of the mean size, and at most 0.20 eV), and the change in the work of separation by 0.05 eV on average (5% of the mean size, and at most 0.39 eV). Harder searches on other potentials found a form over 0.05 eV lower, in the bulk or at the boundary, in none of 40 random cases, and on the faces in 1 of 40. This sort missed its lab check, of segregation energies in metals. Differences between guests' enthalpies in one metal were off by 0.43 eV, or 139% of their measured size. The median of three of our higher-energy boundaries stood for a polycrystal. Ours is the lowest site's energy at 0 K, while a measurement is made hot, and averages over many sites."], "members": [{"member": "Σ3 (111)[1-10] symmetric tilt boundary", "r²SCAN": 0.01, "PBEsol": 0.01, "RPBE": 0.01}, {"member": "Σ11 (113)[1-10] symmetric tilt boundary", "r²SCAN": -0.05, "PBEsol": -0.06, "RPBE": -0.05}, {"member": "Σ5 (001) twist boundary", "r²SCAN": -0.28, "PBEsol": -0.29, "RPBE": -0.22}, {"member": "Σ3 (112)[1-10] symmetric tilt boundary", "r²SCAN": -0.24, "PBEsol": -0.26, "RPBE": -0.2}, {"member": "Σ9 (221)[1-10] symmetric tilt boundary", "r²SCAN": -0.36, "PBEsol": -0.4, "RPBE": -0.28}, {"member": "Σ19 (331)[1-10] symmetric tilt boundary", "r²SCAN": -0.35, "PBEsol": -0.4, "RPBE": -0.29}, {"member": "Σ5 (310)[001] symmetric tilt boundary", "r²SCAN": -0.45, "PBEsol": -0.5, "RPBE": -0.35}, {"member": "Σ7 (321)[-111] symmetric tilt boundary", "r²SCAN": -0.45, "PBEsol": -0.43, "RPBE": -0.35}, {"member": "Σ5 (210)[001] symmetric tilt boundary", "r²SCAN": -0.57, "PBEsol": -0.61, "RPBE": -0.47}], "agreement": {"margin": 0.05, "all methods": {"on_each_member's_sign": {"agree": 7, "disagree": 0, "too_close_to_tell": 2}, "on_each_pair's_order": {"agree": 31, "disagree": 0, "too_close_to_tell": 5}}, "PBEsol against r²SCAN": {"on_each_member's_sign": {"agree": 7, "disagree": 0, "too_close_to_tell": 2}, "on_each_pair's_order": {"agree": 31, "disagree": 0, "too_close_to_tell": 5}, "mean_difference": -0.0222, "mean_absolute_difference_as_percent_of_the_mean_size": 8.7, "mean_absolute_difference_in_changes_between_members_as_percent_of_their_mean_size": 12.9}, "RPBE against r²SCAN": {"on_each_member's_sign": {"agree": 7, "disagree": 0, "too_close_to_tell": 2}, "on_each_pair's_order": {"agree": 33, "disagree": 0, "too_close_to_tell": 3}, "mean_difference": 0.06, "mean_absolute_difference_as_percent_of_the_mean_size": 19.6, "mean_absolute_difference_in_changes_between_members_as_percent_of_their_mean_size": 20.9}}}, {"quantity": "change in the ideal work of separation, in eV for each guest, when the boundary is parted into two free faces, with the guest in its lowest form on or just under either face", "methods_and_checks": ["r²SCAN relaxations, from a learned potential's search, with the other methods as single points on those structures, scaled to their own lattices. They're at 0 K, with one guest in a small periodic cell. In our tests on 14 cases in metals, twice the area moved the lowest segregation energy by 0.04 eV on average (6% of the mean size, and at most 0.20 eV), and the change in the work of separation by 0.05 eV on average (5% of the mean size, and at most 0.39 eV). Harder searches on other potentials found a form over 0.05 eV lower, in the bulk or at the boundary, in none of 40 random cases, and on the faces in 1 of 40. This sort passed its lab check, of the sign of a guest's effect on cohesion in metals. Most of those measurements are loose, and the size of the change is unchecked."], "members": [{"member": "Σ3 (111)[1-10] symmetric tilt boundary", "r²SCAN": 0.03, "PBEsol": 0.01, "RPBE": 0.0}, {"member": "Σ11 (113)[1-10] symmetric tilt boundary", "r²SCAN": 0.03, "PBEsol": 0.02, "RPBE": -0.01}, {"member": "Σ5 (001) twist boundary", "r²SCAN": 0.31, "PBEsol": 0.28, "RPBE": 0.21}, {"member": "Σ3 (112)[1-10] symmetric tilt boundary", "r²SCAN": 0.19, "PBEsol": 0.22, "RPBE": 0.15}, {"member": "Σ9 (221)[1-10] symmetric tilt boundary", "r²SCAN": 0.23, "PBEsol": 0.29, "RPBE": 0.12}, {"member": "Σ19 (331)[1-10] symmetric tilt boundary", "r²SCAN": 0.23, "PBEsol": 0.28, "RPBE": 0.12}, {"member": "Σ5 (310)[001] symmetric tilt boundary", "r²SCAN": 0.3, "PBEsol": 0.33, "RPBE": 0.17}, {"member": "Σ7 (321)[-111] symmetric tilt boundary", "r²SCAN": 0.3, "PBEsol": 0.29, "RPBE": 0.19}, {"member": "Σ5 (210)[001] symmetric tilt boundary", "r²SCAN": 0.39, "PBEsol": 0.43, "RPBE": 0.27}], "agreement": {"margin": 0.05, "all methods": {"on_each_member's_sign": {"agree": 7, "disagree": 0, "too_close_to_tell": 2}, "on_each_pair's_order": {"agree": 21, "disagree": 0, "too_close_to_tell": 15}}, "PBEsol against r²SCAN": {"on_each_member's_sign": {"agree": 7, "disagree": 0, "too_close_to_tell": 2}, "on_each_pair's_order": {"agree": 23, "disagree": 0, "too_close_to_tell": 13}, "mean_difference": 0.0156, "mean_absolute_difference_as_percent_of_the_mean_size": 13.9, "mean_absolute_difference_in_changes_between_members_as_percent_of_their_mean_size": 27.6}, "RPBE against r²SCAN": {"on_each_member's_sign": {"agree": 7, "disagree": 0, "too_close_to_tell": 2}, "on_each_pair's_order": {"agree": 25, "disagree": 0, "too_close_to_tell": 11}, "mean_difference": -0.0878, "mean_absolute_difference_as_percent_of_the_mean_size": 39.3, "mean_absolute_difference_in_changes_between_members_as_percent_of_their_mean_size": 30.7}}}]}